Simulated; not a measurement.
{"series": "Adsorption of the hydrogen halides on β-Si₃N₄(0001) with 6.0 NH₂ and 6.0 NH per nm²", "what_changes": "the halogen", "about": "These values are gathered from the members' own records, and the series may have further members that aren't given here. A pair of members is compared in the methods that have both. The methods disagree on it if two put it in opposite orders, each by more than any stated margin, and it's otherwise too close to tell if one is within that margin. Signs are counted likewise. A percentage is null where the mean size is within the margin. Agreement between methods doesn't show that they're right.", "quantities": [{"quantity": "adsorption energy, in eV", "methods_and_checks": ["Plane-wave PAW DFT, with one adsorbate in a periodic slab's cell. A learned potential proposed the poses, r²SCAN+rVV10 relaxed the best, and the other functionals took its lowest structure, which they relaxed again on metals and left as it was elsewhere, so another form may be lower in them. Each value is for the lowest structure found in which the adsorbate stays whole, counted from the clean slab and the free adsorbate, and is negative for binding. A member that reacted in every start, or in effect in its lowest structure, is missing. Reactions weren't searched for and no barrier was calculated, so a member with no remark on a lower product may be only metastable too. Members can also differ in their cell, as each one's coverage shows, and unlike surfaces in their slab's thickness and in how fully they're ended."], "members": [{"member": "HF", "note": "0.7 per nm²; hydrogen-bonded; its class is unchecked against measurements", "r²SCAN+rVV10": -0.8, "rev-vdW-DF2": -0.73, "RPBE-D3": -0.76, "HSE06-D3": -0.72, "ωB97M-V": -0.67}, {"member": "HCl", "note": "0.7 per nm²; no bond to the surface; the search also met a lower product of a reaction, at -1.07 eV in r²SCAN+rVV10; its class is unchecked against measurements", "r²SCAN+rVV10": -0.14, "rev-vdW-DF2": -0.13, "RPBE-D3": -0.15, "HSE06-D3": -0.16, "ωB97M-V": -0.14}, {"member": "HBr", "note": "0.7 per nm²; no bond to the surface; the search also met a lower product of a reaction, at -1.22 eV in r²SCAN+rVV10; its class is unchecked against measurements", "r²SCAN+rVV10": -0.19, "rev-vdW-DF2": -0.17, "RPBE-D3": -0.2, "HSE06-D3": -0.23, "ωB97M-V": -0.2}, {"member": "HI", "note": "0.7 per nm²; no bond to the surface; the search also met a lower product of a reaction, at -1.30 eV in r²SCAN+rVV10; its class is unchecked against measurements", "r²SCAN+rVV10": -0.27, "rev-vdW-DF2": -0.24, "RPBE-D3": -0.28, "HSE06-D3": -0.34, "ωB97M-V": -0.27}], "agreement": {"margin": 0.05, "all methods": {"on_each_member's_sign": {"agree": 4, "disagree": 0}, "on_each_pair's_order": {"agree": 5, "disagree": 0, "too_close_to_tell": 1}}, "rev-vdW-DF2 against r²SCAN+rVV10": {"on_each_member's_sign": {"agree": 4, "disagree": 0}, "on_each_pair's_order": {"agree": 5, "disagree": 0, "too_close_to_tell": 1}, "mean_difference": 0.0325, "mean_absolute_difference_as_percent_of_the_mean_size": 9.3, "mean_absolute_difference_in_changes_between_members_as_percent_of_their_mean_size": 9.2}, "RPBE-D3 against r²SCAN+rVV10": {"on_each_member's_sign": {"agree": 4, "disagree": 0}, "on_each_pair's_order": {"agree": 5, "disagree": 0, "too_close_to_tell": 1}, "mean_difference": 0.0025, "mean_absolute_difference_as_percent_of_the_mean_size": 5.0, "mean_absolute_difference_in_changes_between_members_as_percent_of_their_mean_size": 7.3}, "HSE06-D3 against r²SCAN+rVV10": {"on_each_member's_sign": {"agree": 4, "disagree": 0}, "on_each_pair's_order": {"agree": 5, "disagree": 0, "too_close_to_tell": 1}, "mean_difference": -0.0125, "mean_absolute_difference_as_percent_of_the_mean_size": 15.0, "mean_absolute_difference_in_changes_between_members_as_percent_of_their_mean_size": 22.8}, "ωB97M-V against r²SCAN+rVV10": {"on_each_member's_sign": {"agree": 4, "disagree": 0}, "on_each_pair's_order": {"agree": 5, "disagree": 0, "too_close_to_tell": 1}, "mean_difference": 0.03, "mean_absolute_difference_as_percent_of_the_mean_size": 10.0, "mean_absolute_difference_in_changes_between_members_as_percent_of_their_mean_size": 20.4}}}]}